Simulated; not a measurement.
{"property": "local vibrational modes of a defect", "host": "wurtzite GaN", "formula": "GaN", "defect": "Li on a site of Ga paired with Si on a site of Ga", "symbol": "Li_Ga–Si_Ga", "charge": "-1", "space_group_of_the_host": "P6_3mc", "series": ["Local modes of Si on a site of Ga paired with another defect, in wurtzite GaN", "Local modes of Li_Ga–Si_Ga in wurtzite GaN, by charge", "Local modes of Li_Ga–Si_Ga(-1) across hosts"], "method": "Every value is calculated by DFT, and not measured, in the plane-wave PAW program VASP 6.6.1, and is in the meta-GGA r²SCAN unless it's under another method's name. The cell has 72 sites, on the lattice of r²SCAN in our DFT code, with one mean-value k-point, a cutoff of 500 eV and the PAW files Ga_d_GW, Li_sv_GW, N_GW_new and Si. Its charge has a uniform background, and its forces no correction for that. Each run began with a rough one in PBEsol, from neutral atoms, whose mismatch in charge can set off a BRMIX warning there. The form and spin that it starts from were the lowest at this charge in HSE06, in a search of many sites, shapes and spins in our DFT code, on an earlier build, in which this charge is stable for some Fermi levels. That leaves out states whose carrier spreads into the host's bands. Such a search misses a lower form in about 4% of cases. r²SCAN relaxed that start, and moved the light atom (Si#1) by ±0.02 Å along three axes. The other force constants began as the perfect supercell's in r²SCAN, with guessed springs for new bonds. Those that a local mode needs were then calculated, by further moves along it, until at least 95% of it lay along calculated moves. That analysis is by our own code. To compare methods, the screened hybrid HSE06 and the GGAs PBEsol and RPBE were each set to relax the defect in that cell, and to move it there along the highest of those modes, up to three (only the highest of a degenerate set), allowing for a small change in their shape. As a check, r²SCAN did the same in a larger cell, of 156 sites. All keep that one lattice. Each method's own would change its values. There is no dispersion term, spin–orbit coupling, temperature or zero-point expansion of the lattice.", "lab_check": "For modes of heavier atoms, r²SCAN passed a check against 45 measured lines in semiconductors, with none in an oxide. It found no mode for one. Its harmonic values of the rest were 2.0% off on average and 9% at worst, and its changes between defects in one host were 8% off, with the right sign in 269 of the 270 that were over 3%. HSE06 was about 2% off, and PBEsol and RPBE 3 to 4% too low. Over both H and heavier atoms, 45 isotope shifts were 4.6% off. Most of the measured lines were read in abstracts, reviews and tables, and no mode in a gap of the host's bands was among them.", "known_error": "In 95 defects in oxides, nitrides and other crystals with wide gaps, a cell of about twice this size changed local modes by 0.5% on average and 2.6% at most, but for one that relaxed otherwise. A 2×2×2 k-mesh changed those of about 120 defects by 0.2% on average and 3% at most. Harder PAW files at 950 eV changed 115 defects' modes by 0.5% on average and 7% at most. Moving every atom changed three defects' by at most 0.2%. A mode near a band's edge can count as local in one cell and not in another, and one can be missed if it's weakly localised, above all in a gap, or if it lies mostly on a displaced neighbour. Under 1,000 cm⁻¹ HSE06's values, which come from its forces, are now and then rough. ", "definitions": "A local mode here lies outside the perfect crystal's phonon bands (over 1% above their top, or in a gap and 2.5% clear of them), and has at least 30% of its kinetic energy on the light atoms and their neighbours. The defect's other atoms may have modes of their own, which are given apart, and only where they were calculated and lie over 2% above the bands. The point group is that of the atoms within about 3 Å of the defect, to 0.05 Å. Modes that it makes degenerate are given as one, at their mean, since the cell's shape and its k-points can split them, and can lower the point group too. Wavenumbers are harmonic unless they're called anharmonic, and are for each element's commonest isotope. Whether a mode shows in infrared absorption or Raman scattering isn't calculated. A light atom's force constants and own wavenumbers are with every other atom held, along its three principal axes, and aren't lines of a spectrum. Its quartiles are those of the wavenumbers among which its kinetic energy along that axis is shared once all atoms move. Inside the host's bands these are rough, since they rest mostly on the perfect crystal's force constants, and are no sharp lines. A small v is a vacancy.", "notes": ["The partly guessed force constants suggest a further mode above the host's bands, on the defect's other atoms, and higher than the local modes. It wasn't calculated, and may be false.", "It may have further local modes, whose calculation didn't settle."], "structure_in_r²SCAN": {"shape": "One Li lies on a 4-fold site of Ga, with 4 N at 2.00 to 2.13 Å. One Si lies on a 4-fold site of Ga, with 4 N at 1.72 to 1.80 Å. Those two atoms are 3.15 Å apart.", "point_group": "Cs", "atoms_Å": {"Si#1": "0.000 0.000 0.000", "N#2": "-0.087 -0.050 1.718", "N#3": "1.455 0.842 -0.616", "N#4": "-1.450 0.852 -0.630", "N#5": "0.017 -1.686 -0.626", "Li#6": "1.613 0.925 2.542", "N#7": "3.257 -0.033 1.912", "N#8": "1.602 2.835 1.917"}, "largest_force_left_eV/Å": 0.005}, "electrons_in_r²SCAN": {"net_spin_μB": 0, "least_gap_within_one_spin_at_the_k_point_eV": 3.34, "energies_of_other_net_spins_above_it_unrelaxed_eV": {"2 μB": 3.38}}, "top_of_the_host's_phonon_bands_in_r²SCAN": "742 cm⁻¹, from the force constants of a perfect cell of 156 sites. Those lack the long-range field of the longest longitudinal optical waves, which may lie higher, or in a gap. Without that field a gap among the optical bands can also close, and a mode in it then isn't listed.", "local_modes": [{"r²SCAN_wavenumber_cm⁻¹": 874, "degeneracy": 1, "lies": "18% above the host's phonon bands", "motion": "It mainly stretches N#2–Si#1.", "shares_of_its_kinetic_energy": {"N#2": 0.71, "Si#1": 0.23}, "moves_for_a_longest_of_1": {"Si#1": "0.04 0.02 -0.40", "N#2": "-0.17 -0.10 0.98", "Li#6": "0.02 0.03 -0.05"}, "changes_of_bonds_with_those_moves": {"Si#1–N#2": 1.39, "Si#1–N#3": -0.19}, "direction_of_Si#1's_move": "7° from the c axis", "isotopes_in_r²SCAN": [{"change": "³⁰Si in place of ²⁸Si at Si#1", "wavenumber_cm⁻¹": 867, "shift_cm⁻¹": -6.6}, {"change": "¹⁵N in place of ¹⁴N at N#2", "wavenumber_cm⁻¹": 853, "shift_cm⁻¹": -20.7}], "by_method_cm⁻¹": {"r²SCAN": 874, "HSE06": 876, "PBEsol": 853, "RPBE": 863, "r²SCAN in the larger cell": 882}, "methods'_range_as_%_of_their_mean": 2.7}, {"r²SCAN_wavenumber_cm⁻¹": 763, "degeneracy": 1, "lies": "3% above the host's phonon bands, but so near them that the longest longitudinal optical waves, which the cell lacks, may reach it", "motion": "It mainly stretches N#3–Si#1.", "shares_of_its_kinetic_energy": {"N#3": 0.29, "N#7": 0.14, "Si#1": 0.14, "N#8": 0.07, "N#4": 0.05, "N#5": 0.04}, "moves_for_a_longest_of_1": {"Si#1": "-0.48 0.00 0.07", "N#2": "0.01 -0.03 0.17", "N#3": "0.84 0.45 -0.30", "N#4": "0.36 -0.15 0.14", "N#5": "0.12 -0.30 -0.15", "Li#6": "0.02 -0.13 0.05", "N#7": "-0.06 0.40 -0.57", "N#8": "0.40 -0.06 -0.27"}, "changes_of_bonds_with_those_moves": {"Si#1–N#3": 1.41, "Si#1–N#4": -0.78, "Si#1–N#5": 0.37}, "isotopes_in_r²SCAN": [{"change": "³⁰Si in place of ²⁸Si at Si#1", "wavenumber_cm⁻¹": 760, "shift_cm⁻¹": -3.0}, {"change": "¹⁵N in place of ¹⁴N at N#3", "wavenumber_cm⁻¹": 753, "shift_cm⁻¹": -10.1}], "by_method_cm⁻¹": {"r²SCAN": 763, "HSE06": 769, "PBEsol": 742, "RPBE": 756, "r²SCAN in the larger cell": 765}, "methods'_range_as_%_of_their_mean": 3.6}, {"r²SCAN_wavenumber_cm⁻¹": 759, "degeneracy": 1, "lies": "2% above the host's phonon bands, but so near them that the longest longitudinal optical waves, which the cell lacks, may reach it", "shares_of_its_kinetic_energy": {"Si#1": 0.18, "N#4": 0.18, "N#5": 0.11, "N#3": 0.1, "N#2": 0.04, "N#7": 0.03, "N#8": 0.03}, "moves_for_a_longest_of_1": {"Si#1": "0.11 -0.70 0.09", "N#2": "-0.23 0.36 0.12", "N#3": "0.50 0.52 -0.22", "N#4": "-0.72 0.62 -0.31", "N#5": "-0.04 0.74 0.23", "Li#6": "0.09 -0.19 -0.01", "N#7": "0.22 0.36 0.08", "N#8": "-0.15 -0.09 -0.40"}, "changes_of_bonds_with_those_moves": {"Si#1–N#3": 0.99, "Si#1–N#4": 1.44, "Si#1–N#5": -1.4}, "isotopes_in_r²SCAN": [{"change": "³⁰Si in place of ²⁸Si at Si#1", "wavenumber_cm⁻¹": 755, "shift_cm⁻¹": -4.7}], "by_method_cm⁻¹": {"r²SCAN": 759, "HSE06": 765, "PBEsol": 739, "RPBE": 752, "r²SCAN in the larger cell": 746}, "methods'_range_as_%_of_their_mean": 3.5}, {"r²SCAN_wavenumber_cm⁻¹": 404, "degeneracy": 1, "lies": "in the gap between the host's phonon bands, from 342 to 538 cm⁻¹", "shares_of_its_kinetic_energy": {"Si#1": 0.39, "N#3": 0.12, "Li#6": 0.1, "N#5": 0.06, "N#4": 0.04, "N#2": 0.02}, "moves_for_a_longest_of_1": {"Si#1": "-0.68 -0.58 0.36", "N#2": "-0.07 -0.08 0.31", "N#3": "-0.58 -0.44 0.21", "N#4": "-0.35 -0.26 0.15", "N#5": "-0.36 -0.39 0.17", "Li#6": "0.64 0.67 0.37", "N#8": "0.00 0.14 -0.02"}, "changes_of_bonds_with_those_moves": {"Si#1–N#3": 0.2, "Si#1–N#5": -0.11}, "direction_of_Si#1's_move": "68° from the c axis", "isotopes_in_r²SCAN": [{"change": "³⁰Si in place of ²⁸Si at Si#1", "wavenumber_cm⁻¹": 398, "shift_cm⁻¹": -5.5}]}, {"r²SCAN_wavenumber_cm⁻¹": 400, "degeneracy": 1, "lies": "in the gap between the host's phonon bands, from 342 to 538 cm⁻¹", "shares_of_its_kinetic_energy": {"Si#1": 0.39, "N#4": 0.1, "N#5": 0.08, "N#3": 0.07, "Li#6": 0.03}, "moves_for_a_longest_of_1": {"Si#1": "0.60 -0.80 0.03", "N#2": "0.19 -0.19 0.03", "N#3": "0.39 -0.48 0.03", "N#4": "0.50 -0.50 0.08", "N#5": "0.27 -0.58 -0.04", "Li#6": "-0.05 -0.45 -0.32", "N#7": "0.22 -0.11 -0.04", "N#8": "0.00 -0.12 0.00"}, "changes_of_bonds_with_those_moves": {"Si#1–N#4": 0.2, "Si#1–N#5": -0.19}, "direction_of_Si#1's_move": "88° from the c axis", "isotopes_in_r²SCAN": [{"change": "³⁰Si in place of ²⁸Si at Si#1", "wavenumber_cm⁻¹": 394, "shift_cm⁻¹": -5.6}]}], "light_atoms_in_r²SCAN": [{"atom": "Si#1", "neighbours_Å": {"N#2": 1.721, "N#3": 1.79, "N#4": 1.796, "N#5": 1.799}, "principal_axes": [{"axis": "-0.18 -0.11 0.98", "force_constant_eV/Å²": 35.0, "own_wavenumber_cm⁻¹": 584, "quartiles_cm⁻¹": [340, 430, 760]}, {"axis": "-0.63 0.78 -0.03", "force_constant_eV/Å²": 28.1, "own_wavenumber_cm⁻¹": 523, "quartiles_cm⁻¹": [400, 400, 660]}, {"axis": "0.76 0.62 0.21", "force_constant_eV/Å²": 27.2, "own_wavenumber_cm⁻¹": 515, "quartiles_cm⁻¹": [340, 400, 650]}]}], "bonds_by_method_Å": {"Si#1–N#2": {"r²SCAN": 1.721, "HSE06": 1.722, "PBEsol": 1.73, "RPBE": 1.726, "r²SCAN in the larger cell": 1.717}}, "host_crystal": {"primitive_cell_Å": ["3.1839 0.0000 0.0000", "-1.5920 2.7574 0.0000", "0.0000 0.0000 5.1846"], "supercell_matrices": {"72 sites": [[-2, 1, 1], [2, -1, 1], [3, 3, 1]]}}, "run_times": ["r²SCAN relaxation, force constants and local modes, in VASP, in the small cell (72 atoms): 8,116 s on 16 vCPUs (AMD EPYC).", "HSE06 relaxation and displacements, in VASP, in the small cell (72 atoms): 3,891 s on 32 vCPUs (AMD EPYC).", "PBEsol relaxation and displacements, in VASP, in the small cell (72 atoms): 770 s on 16 vCPUs (AMD EPYC).", "RPBE relaxation and displacements, in VASP, in the small cell (72 atoms): 501 s on 16 vCPUs (AMD EPYC).", "r²SCAN relaxation and displacements, in VASP, in the main cell (156 atoms): 6,354 s on 16 vCPUs (AMD EPYC).", "r²SCAN single point at another spin, in VASP, in the small cell (72 atoms): 221 s on 16 vCPUs (AMD EPYC)."]}